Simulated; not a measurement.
{"formula": "Ba3HfF10", "space_group": "Cmcm", "property": "orbital make-up of the electronic states", "method": {"name": "r²SCAN, with Löwdin's projections of the states", "program": "our DFT code", "known_error": "In our tests on 61 crystals, our DFT code and VASP agreed within 0.05 eV on a centre and 1 point on a share nine times in ten, but another choice of orbitals often changes a share by 10 to 60% of itself, and typically moves a centre by 0.1 eV, or by 0.3 for an early metal's d and 0.7 for a metal's p."}, "notes": ["Our DFT code projects the states on free atoms' orbitals, made orthogonal by Löwdin's method, and our own script averages over energy, so counts and shares are approximate.", "A shell's centre is the mean energy of the middle 80% of its filled states, over all its element's atoms, and its marks are the means around their 10% and 90% points. Its count includes its share of the bonds, so a formally empty shell has one too.", "What a shell has below the lowest energy that is counted, as in the 2s bands of N, O and F, is left out, so its count can be short.", "Energies are from the valence-band top, and states are counted down to −12 eV, or −17 for Ba 5p. A shell may have gaps between its marks, so its centre is a mean and needn't be a level. Weight in a distant band can pull a mark far out, and the centre too.", "The shares of the highest filled and the lowest empty state are means over any states that are degenerate with them. Those within 0.3 eV can differ, since a flatter band nearby can outweigh that state.", "The rest of the states lies in shells that aren't named, such as most elements' outer s, or in no orbital, as between the atoms. Most metals' empty p shells aren't projected on, so their neighbours' counts and shares take in part of that weight.", "The empty d shell of Ba is projected on for the shares, and not for the counts.", "The d shell of Ba is wide enough to take in part of the neighbours' states, so its weight in the filled states can be too high.", "These states are calculated without spin–orbit coupling, which would split Ba 5p and Hf 5d.", "The remaining notes are on the crystal's structure and ground state.", "The gap of a halide in r²SCAN is typically 25 to 35% too narrow, by our tests."], "values": {"filled_shells": {"Ba 5p": {"electrons_per_atom": 5.9, "centre_eV": -8.33, "lower_mark_eV": -8.5, "upper_mark_eV": -7.0}, "Hf 5d": {"electrons_per_atom": 1.4, "centre_eV": -2.66, "lower_mark_eV": -3.0, "upper_mark_eV": -1.9}, "F 2p": {"electrons_per_atom": 5.7, "centre_eV": -1.24, "lower_mark_eV": -2.8, "upper_mark_eV": -0.3}}, "shares_within_0.3_eV_of_the_valence_band_top_percent": {"F 2p": 97, "Ba 5d": 1, "the rest": 2}, "shares_within_0.3_eV_of_the_conduction_band_bottom_percent": {"Hf 5d": 77, "F 2p": 11, "Ba 5d": 4, "the rest": 8}, "shares_of_the_highest_filled_state_percent": {"F 2p": 99, "the rest": 1}, "shares_of_the_lowest_empty_state_percent": {"Hf 5d": 59, "F 2p": 9, "Ba 5d": 4, "the rest": 29}}, "structure": {"cell": {"a": 10.964, "b": 13.302, "c": 6.084}, "sites": [["Ba", "4c", 0, 0.1117, 0.25], ["Ba", "8g", 0.2133, 0.3884, 0.25], ["Hf", "4c", 0, 0.68, 0.25], ["F", "8e", 0.1387, 0, 0], ["F", "8f", 0, 0.3976, 0.0394], ["F", "8g", 0.1621, 0.5961, 0.25], ["F", "16h", 0.1165, 0.2315, 0.5412]], "relaxed_in": "r²SCAN", "starting_structure": "a guess, made by putting other elements into another crystal's structure, and relaxing or resizing it with learned potentials"}, "ground_state": {"method": "r²SCAN", "program": "our DFT code", "energy_above_hull_meV_per_atom": 4, "magnetic_order": "none"}, "notes_on_the_results": {"notes": ["The highest energy at which Ba 5p holds most of the states is −8.02 eV, and the next band begins 4.65 eV above that."]}, "run_times": {"this_property": ["Our DFT code, r²SCAN single point with density of states, 2 runs (28 atoms, 36 k-points, 441-point k-mesh for the density of states): 43 to 52 s each on 16 vCPUs (AMD EPYC).", "Of these, the runs added for the analysis of the shells (methods run: r²SCAN) used 11 vCPU-minutes.", "Of these, the runs added for the analysis of the band edges (methods run: r²SCAN) used 14 vCPU-minutes.", "A calculation may also rest on runs that weren't added for it."]}}